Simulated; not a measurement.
{"formula": "Hf2Ru5B4", "space_group": "Pbam", "property": "plasma frequency and Fermi velocity", "method": {"name": "r²SCAN", "program": "The DFT code and BoltzTraP2 26.3.1", "known_error": "In our tests on 28 metals, its plasma frequencies missed the measured ones by 13% in the median and were mostly too high, most of all in the magnets Fe and FeSn, at 1.7 and 2.6 times the measured."}, "notes": ["BoltzTraP2 interpolated the bands from 368 irreducible k-points. The sums over the Fermi surface are at 300 K, without spin–orbit coupling. The plasma frequency is Drude's, unscreened. All electrons are taken to have one mean free path λ, which isn't calculated. Correlations that make electrons heavier are left out."], "structure": {"cell": {"a": 8.819, "b": 9.812, "c": 2.996}, "sites": [["Hf", "4g", 0.1666, 0.1815, 0], ["Ru", "2b", 0, 0, 0.5], ["Ru", "4h", 0.0851, 0.7326, 0.5], ["Ru", "4h", 0.1814, 0.4436, 0.5], ["B", "4g", 0.0305, 0.5834, 0], ["B", "4g", 0.1433, 0.8978, 0]], "relaxed_in": "r²SCAN", "starting_structure": "a guess, made by putting other elements into another crystal's structure, and relaxing or resizing it with learned potentials"}, "values": {"plasma_frequency_eV": 2.31, "rms_fermi_velocity_1e5_m_per_s": 2.42, "resistivity_times_mean_free_path_1e-16_ohm_m2": 24.6, "lowest_plasma_frequency_eV": 1.38, "highest_plasma_frequency_eV": 3.12, "resistivity_times_mean_free_path_along_best_axis_1e-16_ohm_m2": 14.8, "resistivity_times_mean_free_path_along_worst_axis_1e-16_ohm_m2": 51.8}, "ground_state": {"method": "r²SCAN", "program": "dft", "energy_above_hull_meV_per_atom": 0, "magnetic_order": "none"}, "notes_on_the_results": {"notes": ["The plasma frequency is 3.12 eV along c, 2.09 along a and 1.38 along b, with a root mean square of 2.31. On their own k-mesh, these sums have 0.41 states per eV and atom at the Fermi level.", "The resistivity times λ is 14.8 × 10⁻¹⁶ Ω m² along c, 28.3 along a and 51.8 along b, with a harmonic mean of 24.6."]}, "run_times": {"this_property": ["r²SCAN single point with band energies, 5 runs (22 atoms, 180 k-points): from 11 s (bands at 66 k-points) to 40 s (bands at 320 k-points) on 16 vCPUs (AMD EPYC), summing to 2.1 min.", "BoltzTraP2, band interpolation and Boltzmann transport, 3 runs (22 atoms, 9 bands): from 3 s (66 irreducible k-points) to 3 s (368 irreducible k-points) on 4 vCPUs (Intel Xeon), summing to 9 s.", "Together these used 34 vCPU-minutes."]}}